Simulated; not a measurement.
{"formula": "Ra2Te3", "space_group": "P-1", "property": "Bader charges", "method": {"name": "r²SCAN+rVV10, with Bader's analysis of the density", "program": "our DFT code", "known_error": "In our tests on over 100 crystals, our DFT code's and VASP's mean charges of an element differed by 0.01 e in the median, and by about 0.3 e at most, in perchlorates, where our DFT code's match a calculation with all the electrons."}, "notes": ["Sites are numbered by element in the order of the structure's list, and are given only where an element's atoms differ by 0.05 e or more.", "A Bader charge is not an oxidation state: in a salt it's usually smaller, and in an alloy it also counts how the atoms share the space.", "Our own script averages the atoms' charges, and gives any maximum of the density on a bond between two like atoms of a non-metal or metalloid to those atoms.", "The values leave out spin–orbit coupling.", "The remaining notes are on the crystal's structure and ground state.", "The crystal's structure is within 0.1 Å of space group C2/m.", "Nearly all the compounds of Ra from which the hull is built are copies of like elements' compounds, so a missing competing phase is likelier than usual.", "Without spin–orbit coupling, a narrow gap in r²SCAN+rVV10 of a compound of Sb, Te, Hg or Tl can be too wide as well as too narrow."], "values": {"mean_charges_e": {"Ra": 1.45, "Te": -0.97}, "charges_of_unlike_sites_e": {"Te1": -0.67, "Te2": -1.11}, "mean_basin_volumes_Å3": {"Ra": 34.0, "Te": 49.7}}, "structure": {"cell": {"a": 5.666, "b": 5.701, "c": 7.312, "alpha": 81.29, "beta": 80.99, "gamma": 73.08}, "sites": [["Ra", "2i", 0.3169, 0.3142, 0.2289], ["Te", "1a", 0, 0, 0], ["Te", "2i", 0.2987, 0.2991, 0.7204]], "relaxed_in": "r²SCAN+rVV10", "starting_structure": "a guess, made by putting other elements into another crystal's structure, with its cell estimated from like compounds, by learned potentials and a fit to DFT's volumes"}, "ground_state": {"method": "r²SCAN+rVV10", "program": "our DFT code", "energy_above_hull_meV_per_atom": 65, "magnetic_order": "none"}, "notes_on_the_results": {"notes": ["The basins leave out 2% of the cell, where the density is under 0.001 electrons per bohr³."]}, "run_times": {"this_property": ["Our DFT code, r²SCAN+rVV10 single point with Bader charges (5 atoms, 210 k-points): 18 s on 16 vCPUs (Intel Xeon)."]}}